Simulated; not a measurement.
{"material": "Pm-3m MgPd(110) on P31c Si₃N₄(10-10)", "family": "metals on semiconductors and insulators", "design": {"substrate": "Si3N4 P31c", "film": "MgPd", "fit": 1}, "method": "One abrupt interface between two stoichiometric slabs in vacuum, at 0 K, with the film strained to the substrate. Indices are on the axes of each space group's standard setting. Each crystal was relaxed beforehand in r²SCAN+rVV10 in VASP. The learned potential PET-MAD ranked its faces and endings, and with D3 chose the arrangement, and but for magnetic metals and some other magnets set the film's thinning and inner displacements and each slab's far face, which DFT holds as they are. r²SCAN+rVV10 in our DFT code (PAW, 480 eV, dipole correction) relaxed up to 6 Å on each side of the interface, and the same atoms of each slab alone, for up to three pairs of endings. The values are those of the pair with the highest work of separation less the cost of its two cuts, which is the potential's less what the bare slabs gain in DFT. Band edges are those of the unstrained bulk crystals in HSE06, plus any spin–orbit shift from r²SCAN in VASP, lined up by the atoms' potentials in each slab's middle, and followed to the interface along any field there.", "check_against_measurements": {"summary": "The barriers were compared with published measurements on 249 pairs, whatever face was measured and with a pair's two barriers related by its measured gap, and were 0.45 eV off for electrons and 0.53 for holes (root mean square), with the largest misses on wide gaps. Their differences between two substrates under one metal beat predicting none, though for electrons only narrowly without the gaps of over 5 eV, but those between two metals on one substrate didn't: they were 0.44 eV off against 0.38, though 70% of those measured at 0.2 eV or more had the right sign. The works were compared with those of 62 pairs, mostly from liquid drops on ceramics or glass and then raised by 28% (the median by which the solid metals' calculated surface energies exceed their liquids' measured surface tensions), and were 0.76 J/m² too high on average, most of all on nitrides, SiC and diamond, and their differences were worse than predicting none (1.04 against 0.54 J/m²). The dipole is unchecked. Where two metals' barriers were calculated to differ by 0.65 eV or more, the measured difference was typically a third of that, so a ranking of metals is the calculation's, and may not hold in real contacts. The 25 electron barriers that were calculated at 0.6 eV or less, with 1.5 eV or more for holes, were 0.5 eV too low on average. About a fifth of the library was added after this comparison: most of its magnets, ordered alloys and semimetals, every crystal of over 24 atoms, and those with Pr, Nd or a noble gas. Eleven electron barriers with those metals, seven of them Cr's, were then 0.77 eV off, or 0.43 without Cr on BN, which was 2.2 eV too low. Three more were stopped unfinished.", "properties": {"electron barrier": {"bar": "missed, with an error in a change of substrate of 0.63 eV, against a bar of 0.40 and 1.31 for predicting no change", "least_change_taken_as_resolved": "0.65 eV"}, "hole barrier": {"bar": "missed, with an error in a change of substrate of 0.80 eV, against a bar of 0.40 and 1.71 for predicting no change", "least_change_taken_as_resolved": "0.8 eV"}}, "failed": {"a barrier's change between two metals on one substrate": "an error of 0.44 eV, against a bar of 0.40 and 0.38 for predicting no change", "work of separation": "an error in a change of 1.04 J/m², against a bar of 0.45 and 0.54 for predicting no change"}}, "known_limit": "Against measurements of liquid metals on crystals with a gap, this method's works of separation did worse than predicting no change. They are those of ideal, clean faces, and can be many times the measured ones, above all on diamond, SiC and nitrides.", "warnings": ["Only those faces of Si₃N₄ that have small cells were tried, so it may have one of lower energy.", "Nothing tests how far the two crystals would react in time, or whether this interface could be grown. Other faces, endings or oxygen contents can give very different values."], "caution": "Some of these results are doubtful; see the notes after them.", "substrate": {"formula": "Si3N4", "space_group": "P31c", "lattice_lengths_A": [7.744, 7.744, 5.614], "face": "(10-10)", "cells_in_the_ending": 1, "outer_planes_before_relaxing": "Si, SiN at 0.7 Å, N₄ at 1.2 Å, Si at 1.7 Å (the cut goes through a plane of Si₂, and leaves it partly filled, with Si)", "on_the_relaxed_bare_face": "each element's outermost atom lies at a depth of 0.0 Å for Si and 0.1 Å for N", "hse06_gap_eV": 6.14, "r2scan_rvv10_gap_without_spin_orbit_coupling_eV": 5.31, "spin_orbit_coupling_included": false, "bare_ionisation_energy_eV": 6.66, "bare_electron_affinity_eV": 0.52}, "film": {"formula": "MgPd", "space_group": "Pm-3m", "lattice_lengths_A": [3.142, 3.142, 3.142], "face": "(110)", "cells_in_the_ending": 1, "outer_planes_before_relaxing": "MgPd, MgPd at 2.2 Å", "on_the_relaxed_bare_face": "each element's outermost atom lies at a depth of 0.0 Å for Mg and 0.3 Å for Pd", "note": "The lattice lengths are the unstrained crystal's, and the bare levels the strained film's.", "bare_work_function_eV": 4.09}, "fit": "3 cells of MgPd(110) on 1 of Si₃N₄(10-10), with [1-11] along [0001], in 43.5 Å² and 120 atoms; the film is strained by +3.1% and +0.6% in the plane and −1.2% along its normal", "values": {"electron_barrier_eV": 4.72, "hole_barrier_eV": 1.42, "work_of_separation_J_per_m2": 2.36, "shortest_distance_across_A": 1.99, "interface_dipole_eV": -1.15}, "standard_errors": {}, "definitions": {"electron_barrier_eV": "The substrate's conduction edge less the Fermi level.", "hole_barrier_eV": "The Fermi level less the substrate's valence edge.", "work_of_separation_J_per_m2": "The energy to part the interface into two relaxed slabs, with the film still strained.", "shortest_distance_across_A": "The shortest distance between an atom of the substrate and one of the film.", "interface_dipole_eV": "How far joining raises the film's levels against the substrate's, from where a common vacuum level puts them."}, "search": ["the learned potential PET-MAD, with D3's dispersion, relaxed 32 placings of 2 pairs of endings, and has a work of separation of 2.52 J/m² for this one", "Si₃N₄ ends, before relaxing and in one cell of its face, in Si, SiN at 0.7 Å, N₄ at 1.2 Å, Si at 1.7 Å (the cut goes through a plane of Si₂, and leaves it partly filled, with Si)", "MgPd ends, before relaxing and in one cell of its face, in MgPd, MgPd at 2.2 Å"], "other_endings": ["in the same DFT with Si₃N₄ ending in N₂, Si₂N at 0.5 Å, Si at 1.1 Å, Si at 1.7 Å (the cut goes through a plane of N₄, and leaves it partly filled, with N₂), which ranks 0.32 J/m² behind: electron barrier 3.91 eV, hole barrier 2.23 eV, dipole −2.11 eV and work of separation 2.27 J/m², with a bare ionisation energy of 8.44 eV for Si₃N₄ and Mg–N nearest across (its joined cell's furthest atom, of Pd, moved 0.62 Å; less sure, for a rearranged bare slab)"], "bonding": "shortest distance across 1.99 Å (Mg–N, the film's atom first); contacts within 1.17 times their covalent radii and 0.7 Å of both atoms' shortest: Mg–N 6.9 per nm² at 1.99–2.23 Å, Pd–Si 4.6 per nm² at 2.29–2.40 Å, Mg–Si 4.6 per nm² at 2.78–2.81 Å", "structure": {"cell_A": [[5.614, 0.0, 0.0], [0.0, 7.744, 0.0], [0.0, 0.0, 46.08]], "symbols": "Si Si N N N N N Si Si Si Si N N N N N N Si Si Si Si N N N N N Si Si Si Si N N N N N Si Si Si Si N N N N N N Si Si Si Si N N N N N Si Si Si Si N N N N N Si Si Si Si N N N N N N Si Si Si Si N N N N N Si Si Mg Pd Mg Pd Mg Pd Mg Pd Mg Pd Mg Pd Mg Pd Mg Pd Mg Pd Mg Pd Mg Pd Mg Pd Mg Pd Mg Pd Mg Pd Mg Pd Mg Pd Mg Pd", "substrate_atoms": 84, "positions_from_the_learned_potential_A": [[5.57, 0.75, 7.04], [2.64, 2.34, 7.67], [1.6, 1.05, 7.19], [4.28, 1.63, 7.52], [2.19, 3.83, 7.32], [0.08, 6.88, 7.54], [2.95, 6.31, 7.89], [1.68, 7.31, 8.15], [4.45, 6.42, 8.66], [4.41, 1.58, 9.33], [2.66, 4.72, 8.64], [4.35, 4.86, 9.33], [2.89, 2.3, 9.49], [1.59, 7.73, 9.82], [4.46, 7.7, 9.83], [0.17, 2.43, 9.82], [1.47, 4.97, 9.95], [5.58, 4.11, 10.26], [1.6, 1.61, 10.35], [1.62, 6.41, 10.9], [4.44, 7.4, 11.5], [0.22, 6.51, 11.92], [3.02, 6.5, 11.9], [5.3, 3.87, 11.99], [1.53, 1.69, 12.07], [4.34, 1.16, 12.37], [5.61, 2.3, 12.64], [5.61, 5.22, 13.03], [2.81, 1.35, 13.19], [2.81, 6.17, 13.58], [1.53, 5.03, 13.85], [4.34, 5.56, 14.15], [2.49, 7.74, 14.23], [0.22, 2.66, 14.33], [3.02, 2.63, 14.35], [1.64, 3.56, 14.77], [4.45, 2.56, 15.34], [4.45, 5.5, 15.89], [2.81, 0.22, 15.92], [4.34, 1.03, 16.16], [3.02, 6.32, 16.44], [1.64, 3.87, 16.46], [4.45, 3.87, 16.46], [0.22, 6.32, 16.49], [1.53, 1.03, 16.77], [5.61, 0.22, 17.01], [1.64, 5.5, 17.04], [1.64, 2.56, 17.59], [4.45, 3.56, 18.16], [0.22, 2.63, 18.58], [3.02, 2.66, 18.6], [5.3, 0.0, 18.7], [1.53, 5.56, 18.78], [4.34, 5.03, 19.08], [5.61, 6.17, 19.35], [5.61, 1.35, 19.74], [2.81, 5.22, 19.9], [2.81, 2.3, 20.28], [1.53, 1.16, 20.56], [4.33, 1.68, 20.84], [2.49, 3.88, 20.94], [0.23, 6.52, 21.03], [3.04, 6.5, 21.05], [1.65, 7.42, 21.46], [4.46, 6.44, 22.05], [4.46, 1.65, 22.57], [2.82, 4.11, 22.64], [4.34, 4.93, 22.91], [3.03, 2.46, 23.13], [1.65, 7.73, 23.14], [4.47, 0.03, 23.16], [0.23, 2.5, 23.1], [1.56, 4.9, 23.55], [5.61, 4.1, 23.78], [1.62, 1.63, 23.64], [1.61, 6.45, 24.34], [4.52, 7.4, 24.85], [0.24, 6.54, 25.31], [2.94, 6.84, 25.4], [5.17, 3.77, 25.4], [1.5, 1.64, 25.37], [4.36, 1.07, 25.91], [0.01, 2.3, 26.05], [2.64, 0.65, 26.22], [1.08, 2.09, 39.04], [0.15, 7.26, 38.83], [4.83, 0.81, 36.76], [2.02, 0.81, 36.8], [1.09, 2.1, 34.6], [0.15, 7.26, 34.6], [4.83, 0.79, 32.44], [2.05, 0.77, 32.49], [1.07, 2.07, 30.47], [0.16, 7.24, 30.28], [4.74, 0.5, 28.05], [1.89, 0.74, 28.38], [2.95, 7.26, 39.04], [2.02, 4.68, 38.83], [1.09, 5.97, 36.76], [3.89, 5.97, 36.8], [2.96, 7.26, 34.6], [2.02, 4.68, 34.6], [1.07, 5.94, 32.41], [3.9, 5.94, 32.44], [2.96, 7.19, 30.33], [1.83, 4.66, 30.14], [5.5, 5.21, 26.76], [3.01, 5.97, 27.96], [4.82, 4.67, 39.04], [3.89, 2.09, 38.83], [2.96, 3.39, 36.76], [0.15, 3.39, 36.8], [4.83, 4.68, 34.6], [3.89, 2.1, 34.6], [2.91, 3.42, 32.38], [0.06, 3.45, 32.41], [4.66, 4.78, 30.02], [3.88, 2.07, 30.28], [2.89, 3.28, 27.96], [0.16, 3.05, 28.31]], "relaxed_positions_A": [[5.57, 0.75, 7.04], [2.64, 2.34, 7.67], [1.6, 1.05, 7.19], [4.28, 1.63, 7.52], [2.19, 3.83, 7.32], [0.08, 6.88, 7.54], [2.95, 6.31, 7.89], [1.68, 7.31, 8.15], [4.45, 6.42, 8.66], [4.41, 1.58, 9.33], [2.66, 4.72, 8.64], [4.35, 4.86, 9.33], [2.89, 2.3, 9.49], [1.59, 7.73, 9.82], [4.46, 7.7, 9.83], [0.17, 2.43, 9.82], [1.47, 4.97, 9.95], [5.58, 4.11, 10.26], [1.6, 1.61, 10.35], [1.62, 6.41, 10.9], [4.44, 7.4, 11.5], [0.22, 6.51, 11.92], [3.02, 6.5, 11.9], [5.3, 3.87, 11.99], [1.53, 1.69, 12.07], [4.34, 1.16, 12.37], [5.61, 2.3, 12.64], [5.61, 5.22, 13.03], [2.81, 1.35, 13.19], [2.81, 6.17, 13.58], [1.53, 5.03, 13.85], [4.34, 5.56, 14.15], [2.49, 7.74, 14.23], [0.22, 2.66, 14.33], [3.02, 2.63, 14.35], [1.64, 3.56, 14.77], [4.45, 2.56, 15.34], [4.45, 5.5, 15.89], [2.81, 0.22, 15.92], [4.34, 1.03, 16.16], [3.02, 6.32, 16.44], [1.64, 3.87, 16.46], [4.45, 3.87, 16.46], [0.22, 6.32, 16.49], [1.53, 1.03, 16.77], [5.61, 0.22, 17.01], [1.64, 5.5, 17.04], [1.64, 2.56, 17.59], [4.45, 3.56, 18.16], [0.22, 2.63, 18.58], [3.02, 2.66, 18.6], [5.3, 0.0, 18.7], [1.53, 5.56, 18.78], [4.34, 5.03, 19.08], [5.61, 6.17, 19.35], [5.61, 1.35, 19.74], [2.81, 5.22, 19.9], [2.81, 2.3, 20.28], [1.53, 1.16, 20.56], [4.33, 1.68, 20.85], [2.5, 3.88, 20.95], [0.22, 6.52, 21.04], [3.04, 6.5, 21.05], [1.65, 7.42, 21.46], [4.45, 6.44, 22.06], [4.45, 1.65, 22.57], [2.81, 4.11, 22.65], [4.34, 4.93, 22.92], [3.03, 2.46, 23.14], [1.65, 7.73, 23.15], [4.46, 0.02, 23.17], [0.23, 2.5, 23.1], [1.56, 4.89, 23.57], [5.61, 4.1, 23.78], [1.62, 1.63, 23.65], [1.61, 6.45, 24.35], [4.52, 7.4, 24.86], [0.24, 6.54, 25.32], [2.94, 6.84, 25.43], [5.18, 3.76, 25.4], [1.5, 1.63, 25.39], [4.37, 1.07, 25.93], [0.01, 2.3, 26.07], [2.64, 0.67, 26.25], [1.09, 2.12, 39.09], [0.15, 7.29, 38.89], [4.83, 0.84, 36.82], [2.03, 0.84, 36.85], [1.09, 2.13, 34.66], [0.16, 7.29, 34.66], [4.83, 0.82, 32.48], [2.06, 0.79, 32.53], [1.07, 2.11, 30.51], [0.18, 7.27, 30.33], [4.74, 0.54, 28.07], [1.88, 0.79, 28.41], [2.96, 7.28, 39.09], [2.02, 4.7, 38.89], [1.09, 6.0, 36.82], [3.9, 6.0, 36.85], [2.96, 7.29, 34.66], [2.03, 4.71, 34.66], [1.09, 5.97, 32.45], [3.91, 5.98, 32.49], [2.98, 7.21, 30.34], [1.85, 4.69, 30.17], [5.42, 5.21, 26.74], [3.0, 6.02, 27.93], [4.83, 4.7, 39.09], [3.89, 2.12, 38.89], [2.96, 3.42, 36.82], [0.15, 3.42, 36.85], [4.83, 4.71, 34.66], [3.9, 2.13, 34.66], [2.92, 3.44, 32.43], [0.06, 3.49, 32.45], [4.67, 4.8, 30.06], [3.87, 2.1, 30.3], [2.89, 3.31, 27.96], [0.18, 3.06, 28.34]], "largest_force_eV_per_A": 0.067}, "notes_on_the_results": {"warnings": ["Alone, the slab of Si₃N₄ has states deep in its gap, as a face that isn't fully reconstructed does. Its bare levels, the dipole and the work may therefore be far from a real surface's, and so may the line-up where the crystals hardly bond.", "The joined cell has rearranged, moving an atom of Mg in MgPd by 2.0 Å, and another search could end elsewhere.", "The crystals have begun to react or mix, and the values include that. These atoms have lost at least half of their shortest bonds to their own crystal, and are bonded to the other: 1 Mg of MgPd (from Pd to N)."]}, "run_times": ["structure search with the learned potential PET-MAD and D3 (120 atoms): 624 s on 16 vCPUs (AMD EPYC).", "r²SCAN+rVV10 potentials and edges of a bulk crystal in our DFT code (28 atoms): 8 s on 16 vCPUs (AMD EPYC).", "HSE06 band edges of a bulk crystal in our DFT code (28 atoms): 12 s on 16 vCPUs (AMD EPYC).", "r²SCAN+rVV10 relaxation of a slab in our DFT code, 5 runs (36 to 120 atoms): 32 to 381 s each on 16 vCPUs (AMD EPYC, Intel Xeon).", "r²SCAN+rVV10 single point of a slab in our DFT code, 5 runs (36 to 120 atoms): 44 to 434 s each on 16 vCPUs (AMD EPYC, Intel Xeon)."]}